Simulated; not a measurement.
{"formula": "Ba3Al2Sb4", "space_group": "Pnma", "property": "effective masses", "method": {"name": "r²SCAN+rVV10 without spin–orbit coupling or phonons, as the bare bands' conductivity masses, averaged over each edge's carriers at 300 K", "program": "The DFT code and BoltzTraP2 26.3.1", "known_error": "In our tests against HSE06 with spin–orbit coupling, r²SCAN's mean masses were 8% off for the electrons of 12 semiconductors and 13% off for the holes of nine, which were mostly too light."}, "notes": ["A carrier's mass is the harmonic mean over directions.", "The distance to the next band is the least at one k-point, among the states within 0.1 eV of the edge.", "Spin–orbit coupling on its heavy atoms can change the masses markedly.", "Coordinates of k are in the reciprocal axes of the conventional cell.", "The remaining notes are on the crystal's structure and ground state.", "Without spin–orbit coupling, a narrow gap in r²SCAN+rVV10 of a compound of Sb, Te, Hg or Tl can be too wide as well as too narrow.", "With spin–orbit coupling a gap in r²SCAN+rVV10 is usually too narrow, so it needn't be nearer the real one than the gap without."], "caution": "The crystal's structure or ground state is in some doubt; see the notes after the results.", "structure": {"cell": {"a": 7.904, "b": 12.442, "c": 12.642}, "sites": [["Ba", "4c", 0.0883, 0.25, 0.2482], ["Ba", "8d", 0.0878, 0.0709, 0.864], ["Al", "8d", 0.061, 0.1284, 0.5399], ["Sb", "4c", 0.3292, 0.25, 0.4722], ["Sb", "4c", 0.4047, 0.25, 0.8153], ["Sb", "8d", 0.1663, 0.5628, 0.6128]], "relaxed_in": "r²SCAN+rVV10", "starting_structure": "a guess, made by putting other elements into another crystal's structure, and relaxing or resizing it with learned potentials"}, "values": {"electron_mass_mₑ": 1.0, "electron_masses_by_direction_mₑ": {"along a": 0.65, "along b": 1.1, "along c": 1.8}, "electron_density_of_states_mass_mₑ": 1.6, "effective_density_of_conduction_states_at_300_K_per_cm3": 5.1e+19, "conduction_bottom_at": "zone-boundary point k = (0, 0.5, 0.5)", "distance_to_the_next_conduction_band_eV": 0.0, "hole_mass_mₑ": 0.67, "hole_masses_by_direction_mₑ": {"along a": 0.47, "along c": 0.69, "along b": 1.2}, "hole_density_of_states_mass_mₑ": 0.73, "effective_density_of_valence_states_at_300_K_per_cm3": 1.6e+19, "valence_top_at": "Γ", "distance_to_the_next_valence_band_eV": 0.0}, "ground_state": {"method": "r²SCAN+rVV10", "program": "dft", "energy_above_hull_meV_per_atom": 3, "magnetic_order": "none"}, "notes_on_the_results": {"notes": ["Two bands meet at the conduction bottom, to within 5 meV.", "The remaining notes are on the crystal's structure and ground state.", "The ground state's band edges weren't searched for again with spin–orbit coupling, so its gap with that may be too wide."]}, "run_times": {"this_property": ["r²SCAN+rVV10 single point with band energies, 6 runs (36 atoms, 24 k-points): from 28 s (bands at 16 k-points) to 2.8 min (bands at 320 k-points) on 16 vCPUs (AMD EPYC), summing to 10 min.", "BoltzTraP2, band interpolation and Boltzmann transport (36 atoms, 9 bands, 418 irreducible k-points): 9 s on 4 vCPUs (AMD EPYC).", "Together these used 2.7 vCPU-hours."]}}